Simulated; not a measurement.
{"material": "F-43m BeTe(110) on P4₁2₁2 MgAs₄(100)", "family": "junctions of semiconductors and insulators", "design": {"substrate": "MgAs4", "film": "BeTe", "fit": 1}, "method": "One abrupt interface between two stoichiometric slabs in vacuum, at 0 K, with the film strained to the substrate. Indices are on the axes of each space group's standard setting. Each crystal was relaxed beforehand in r²SCAN+rVV10 in VASP. The learned potential PET-MAD ranked its faces and endings, and with D3 chose the arrangement, and but for magnetic metals and some other magnets set the film's thinning and inner displacements and each slab's far face, which DFT holds as they are. r²SCAN+rVV10 in our DFT code (PAW, 480 eV, dipole correction) relaxed up to 6 Å on each side of the interface, and the same atoms of each slab alone, for up to three pairs of endings. The values are those of the pair with the highest work of separation less the cost of its two cuts, which is the potential's less what the bare slabs gain in DFT. Band edges are those of the unstrained bulk crystals in HSE06, plus any spin–orbit shift from r²SCAN in VASP, lined up by the atoms' potentials in each slab's middle, and followed to the interface along any field there.", "check_against_measurements": {"summary": "The valence offsets were compared with published measurements on 103 pairs, whatever face was measured, and the conduction offsets on 40, many of them derived from measured gaps. They were 0.91 and 0.93 eV off (root mean square). Half of the valence offsets were within 0.38 eV, but 19 missed by over 1 eV, and the worst by 3.9 eV. Sorted afterwards, those with a face that is said to be made neutral by a partly filled plane, or with a warning of a field, did no better than predicting no change, and those with a gap of over 6 eV were about 1.2 eV off. The work and the dipole are unchecked. About a fifth of the library was added after this comparison: most of its magnets, ordered alloys and semimetals, every crystal of over 24 atoms, and those with Pr, Nd or a noble gas.", "properties": {"valence offset": {"bar": "missed, with a mean error in a change of 0.92 eV, against a bar of 0.35 and 1.76 for predicting no change", "least_change_taken_as_resolved": "0.95 eV"}, "conduction offset": {"bar": "missed, with a mean error in a change of 0.70 eV, against a bar of 0.35 and 1.42 for predicting no change", "least_change_taken_as_resolved": "0.95 eV"}}}, "known_limit": "Our DFT code often warns that a k-mesh, which is shifted off Γ, lacks the crystal's symmetry. For 107 bulk crystals with that warning, the HSE06 gaps were within 0.1 eV of VASP's. Its effect on the slabs is untested.", "warnings": ["Nothing tests how far the two crystals would react in time, or whether this interface could be grown. Other faces, endings or oxygen contents can give very different values."], "caution": "Some of these results are doubtful; see the notes after them.", "substrate": {"formula": "MgAs4", "space_group": "P4_12_12", "lattice_lengths_A": [5.401, 5.401, 15.846], "face": "(100)", "cells_in_the_ending": 1, "outer_planes_before_relaxing": "Mg, As at 0.9 Å, As₂ at 1.5 Å, As at 2.0 Å (the cut goes through a plane of As₃, and leaves it partly filled, with As)", "on_the_relaxed_bare_face": "each element's outermost atom lies at a depth of 0.0 Å for As and 0.2 Å for Mg", "hse06_gap_eV": 1.4, "r2scan_rvv10_gap_without_spin_orbit_coupling_eV": 1.08, "spin_orbit_coupling_included": true, "bare_ionisation_energy_eV": 4.85, "bare_electron_affinity_eV": 3.45}, "film": {"formula": "BeTe", "space_group": "F-43m", "lattice_lengths_A": [5.645, 5.645, 5.645], "face": "(110)", "cells_in_the_ending": 1, "outer_planes_before_relaxing": "BeTe, BeTe at 2.0 Å", "on_the_relaxed_bare_face": "each element's outermost atom lies at a depth of 0.0 Å for Te and 0.7 Å for Be", "note": "The lattice lengths are the unstrained crystal's, and the bare levels the strained film's.", "hse06_gap_eV": 2.38, "r2scan_rvv10_gap_without_spin_orbit_coupling_eV": 2.3, "spin_orbit_coupling_included": true, "bare_ionisation_energy_eV": 5.31, "bare_electron_affinity_eV": 2.92}, "fit": "4 cells of BeTe(110) on 1 of MgAs₄(100), with [001] along [010], in 85.6 Å² and 170 atoms; the film is strained by −0.8% and −4.3% in the plane and +1.9% along its normal", "values": {"valence_offset_eV": -0.33, "conduction_offset_eV": 0.65, "work_of_separation_J_per_m2": 0.57, "shortest_distance_across_A": 2.19, "interface_dipole_eV": 0.13, "alignment": "straddling (type I), with the lower conduction edge in MgAs₄ and the higher valence edge in MgAs₄"}, "standard_errors": {}, "definitions": {"valence_offset_eV": "The film's valence edge less the substrate's.", "conduction_offset_eV": "The film's conduction edge less the substrate's.", "work_of_separation_J_per_m2": "The energy to part the interface into two relaxed slabs, with the film still strained.", "shortest_distance_across_A": "The shortest distance between an atom of the substrate and one of the film.", "interface_dipole_eV": "How far joining raises the film's levels against the substrate's, from where a common vacuum level puts them."}, "search": ["the learned potential PET-MAD, with D3's dispersion, relaxed 32 placings of 2 pairs of endings, and has a work of separation of 0.60 J/m² for this one", "MgAs₄ ends, before relaxing and in one cell of its face, in Mg, As at 0.9 Å, As₂ at 1.5 Å, As at 2.0 Å (the cut goes through a plane of As₃, and leaves it partly filled, with As)", "BeTe ends, before relaxing and in one cell of its face, in BeTe, BeTe at 2.0 Å"], "other_endings": ["in the same DFT with MgAs₄ ending in Mg, As at 1.1 Å, As at 1.5 Å, As at 2.0 Å (the cut goes through a plane of As₂, and leaves it partly filled, with As), which ranks 0.08 J/m² behind: valence offset +0.29 eV, conduction offset +1.27 eV, dipole +0.48 eV and work of separation 0.45 J/m², with a bare ionisation energy of 5.11 eV for MgAs₄ and Be–As nearest across (its joined cell's furthest atom, of Mg, moved 0.90 Å; less sure, for states deep in a bare slab's gap)"], "bonding": "shortest distance across 2.19 Å (Be–As, the film's atom first); contacts within 1.17 times their covalent radii and 0.7 Å of both atoms' shortest: Be–As 2.3 per nm² at 2.19–2.32 Å, Te–Mg 1.2 per nm² at 2.68 Å, Te–As 1.2 per nm² at 2.80 Å", "structure": {"cell_A": [[5.401, 0.0, 0.0], [0.0, 15.846, 0.0], [0.0, 0.0, 60.48]], "symbols": "Mg As As As As Mg As As As As As As As As Mg Mg As As As As As As As As Mg Mg As As As As As As As As Mg Mg As As As As As As As As Mg Mg As As As As As As As As Mg Mg As As As As As As As As Mg Mg As As As As As As As As Mg Mg As As As As As As As As Mg As As As As Mg Be Te Be Te Be Te Be Te Be Te Be Te Be Te Be Te Be Te Be Te Be Te Be Te Be Te Be Te Be Te Be Te Be Te Be Te Be Te Be Te Be Te Be Te Be Te Be Te Be Te Be Te Be Te Be Te Be Te Be Te Be Te Be Te Be Te Be Te Be Te Be Te Be Te Be Te Be Te Be Te", "substrate_atoms": 90, "positions_from_the_learned_potential_A": [[1.71, 11.59, 8.14], [3.16, 13.8, 7.93], [0.35, 0.22, 9.18], [2.86, 9.39, 8.65], [4.82, 12.49, 9.14], [1.17, 8.07, 10.2], [2.42, 14.98, 9.94], [5.26, 2.16, 10.31], [3.48, 10.89, 10.48], [4.89, 5.96, 10.62], [0.49, 13.81, 10.92], [1.85, 3.29, 11.16], [0.07, 10.02, 11.56], [3.17, 7.16, 11.83], [4.32, 0.04, 11.91], [1.68, 11.9, 12.55], [0.38, 4.74, 12.52], [2.81, 1.98, 12.96], [4.46, 8.67, 13.27], [3.26, 13.89, 13.42], [2.16, 5.94, 13.66], [0.95, 0.75, 13.9], [2.58, 9.9, 14.07], [5.04, 12.63, 14.48], [3.77, 3.96, 14.6], [1.07, 7.92, 15.17], [2.34, 15.1, 15.29], [5.28, 1.98, 15.7], [3.65, 11.14, 15.88], [4.86, 5.94, 16.11], [0.54, 13.87, 16.36], [1.75, 3.22, 16.6], [0.12, 9.9, 16.77], [3.06, 7.18, 17.18], [4.33, 0.0, 17.3], [1.63, 11.88, 17.87], [0.36, 4.71, 17.99], [2.82, 1.98, 18.4], [4.45, 8.67, 18.58], [3.24, 13.86, 18.81], [2.16, 5.94, 19.06], [0.95, 0.75, 19.3], [2.58, 9.9, 19.48], [5.04, 12.63, 19.88], [3.77, 3.96, 20.0], [1.07, 7.92, 20.57], [2.34, 15.1, 20.69], [5.28, 1.98, 21.1], [3.65, 11.14, 21.28], [4.86, 5.94, 21.51], [0.54, 13.87, 21.76], [1.75, 3.22, 22.0], [0.12, 9.9, 22.18], [3.06, 7.18, 22.58], [4.33, 0.0, 22.7], [1.63, 11.88, 23.27], [0.36, 4.71, 23.39], [2.82, 1.98, 23.8], [4.45, 8.67, 23.98], [3.24, 13.86, 24.21], [2.16, 5.94, 24.46], [0.95, 0.75, 24.7], [2.58, 9.9, 24.88], [5.04, 12.63, 25.28], [3.77, 3.96, 25.4], [1.07, 7.92, 25.97], [2.34, 15.1, 26.09], [5.28, 1.98, 26.5], [3.65, 11.14, 26.68], [4.82, 5.96, 26.98], [0.57, 13.85, 27.15], [1.74, 3.28, 27.3], [0.05, 9.83, 27.61], [2.99, 7.14, 28.09], [4.35, 15.84, 28.02], [1.6, 11.75, 28.64], [0.4, 4.72, 28.81], [2.85, 2.01, 29.01], [4.4, 8.61, 29.46], [3.2, 13.74, 29.33], [2.08, 5.98, 30.02], [0.87, 1.03, 29.95], [2.54, 9.91, 30.41], [5.0, 12.61, 30.57], [3.76, 3.93, 30.63], [2.21, 15.14, 31.0], [0.19, 2.41, 31.88], [4.2, 10.77, 31.92], [0.35, 14.18, 32.21], [4.18, 0.38, 32.3], [4.44, 7.9, 51.89], [0.13, 5.92, 52.55], [1.3, 5.92, 50.4], [2.69, 7.9, 50.29], [4.03, 7.9, 48.27], [5.4, 5.92, 48.31], [1.31, 5.92, 46.27], [2.68, 7.9, 46.27], [4.01, 7.9, 44.24], [5.38, 5.92, 44.24], [1.31, 5.92, 42.2], [2.68, 7.9, 42.2], [4.01, 7.9, 40.17], [5.38, 5.92, 40.17], [1.31, 5.92, 38.16], [2.69, 7.89, 38.13], [3.96, 7.88, 36.03], [5.38, 5.93, 36.12], [1.69, 5.94, 34.49], [2.83, 7.88, 33.85], [4.44, 11.86, 51.89], [0.13, 9.88, 52.55], [1.3, 9.88, 50.4], [2.69, 11.86, 50.29], [4.03, 11.86, 48.27], [5.4, 9.88, 48.31], [1.31, 9.88, 46.27], [2.68, 11.86, 46.27], [4.01, 11.86, 44.24], [5.38, 9.88, 44.24], [1.31, 9.88, 42.2], [2.68, 11.86, 42.2], [4.01, 11.86, 40.17], [5.38, 9.88, 40.17], [1.32, 9.86, 38.18], [2.68, 11.85, 38.13], [4.04, 11.84, 36.12], [5.37, 9.84, 36.15], [1.64, 9.74, 34.52], [2.72, 11.79, 34.03], [4.44, 15.82, 51.89], [0.13, 13.84, 52.55], [1.3, 13.84, 50.4], [2.69, 15.82, 50.29], [4.03, 15.82, 48.27], [5.4, 13.84, 48.31], [1.31, 13.84, 46.27], [2.68, 15.82, 46.27], [4.01, 15.82, 44.24], [5.38, 13.84, 44.24], [1.31, 13.84, 42.2], [2.68, 15.82, 42.2], [4.01, 15.82, 40.17], [5.38, 13.84, 40.17], [1.32, 13.84, 38.15], [2.67, 15.84, 38.2], [4.04, 0.04, 36.24], [5.37, 13.82, 36.12], [1.35, 13.8, 34.12], [2.55, 0.03, 34.38], [4.44, 3.94, 51.89], [0.13, 1.96, 52.55], [1.3, 1.96, 50.4], [2.69, 3.94, 50.29], [4.03, 3.94, 48.27], [5.4, 1.96, 48.31], [1.31, 1.95, 46.27], [2.68, 3.94, 46.27], [4.01, 3.94, 44.24], [5.38, 1.96, 44.24], [1.31, 1.95, 42.2], [2.68, 3.94, 42.2], [4.01, 3.94, 40.17], [5.38, 1.96, 40.17], [1.3, 1.99, 38.11], [2.68, 3.95, 38.12], [3.97, 3.96, 36.04], [5.38, 2.03, 36.06], [1.27, 2.11, 33.91], [2.81, 3.99, 33.89]], "relaxed_positions_A": [[1.71, 11.59, 8.14], [3.16, 13.8, 7.93], [0.35, 0.22, 9.18], [2.86, 9.39, 8.65], [4.82, 12.49, 9.14], [1.17, 8.07, 10.2], [2.42, 14.98, 9.94], [5.26, 2.16, 10.31], [3.48, 10.89, 10.48], [4.89, 5.96, 10.62], [0.49, 13.81, 10.92], [1.85, 3.29, 11.16], [0.07, 10.02, 11.56], [3.17, 7.16, 11.83], [4.32, 0.04, 11.91], [1.68, 11.9, 12.55], [0.38, 4.74, 12.52], [2.81, 1.98, 12.96], [4.46, 8.67, 13.27], [3.26, 13.89, 13.42], [2.16, 5.94, 13.66], [0.95, 0.75, 13.9], [2.58, 9.9, 14.07], [5.04, 12.63, 14.48], [3.77, 3.96, 14.6], [1.07, 7.92, 15.17], [2.34, 15.1, 15.29], [5.28, 1.98, 15.7], [3.65, 11.14, 15.88], [4.86, 5.94, 16.11], [0.54, 13.87, 16.36], [1.75, 3.22, 16.6], [0.12, 9.9, 16.77], [3.06, 7.18, 17.18], [4.33, 0.0, 17.3], [1.63, 11.88, 17.87], [0.36, 4.71, 17.99], [2.82, 1.98, 18.4], [4.45, 8.67, 18.58], [3.24, 13.86, 18.81], [2.16, 5.94, 19.06], [0.95, 0.75, 19.3], [2.58, 9.9, 19.48], [5.04, 12.63, 19.88], [3.77, 3.96, 20.0], [1.07, 7.92, 20.57], [2.34, 15.1, 20.69], [5.28, 1.98, 21.1], [3.65, 11.14, 21.28], [4.86, 5.94, 21.51], [0.54, 13.87, 21.76], [1.75, 3.22, 22.0], [0.12, 9.9, 22.18], [3.06, 7.18, 22.58], [4.33, 0.0, 22.7], [1.63, 11.88, 23.27], [0.36, 4.71, 23.39], [2.82, 1.98, 23.8], [4.45, 8.67, 23.98], [3.24, 13.86, 24.21], [2.16, 5.94, 24.46], [0.95, 0.75, 24.7], [2.58, 9.9, 24.88], [5.04, 12.63, 25.28], [3.77, 3.96, 25.4], [1.07, 7.92, 25.97], [2.34, 15.1, 26.09], [5.28, 1.98, 26.5], [3.65, 11.14, 26.68], [4.82, 5.97, 27.0], [0.56, 13.84, 27.16], [1.74, 3.28, 27.3], [0.04, 9.84, 27.63], [2.98, 7.14, 28.13], [4.34, 15.82, 28.0], [1.62, 11.74, 28.63], [0.42, 4.73, 28.82], [2.87, 2.0, 29.0], [4.39, 8.64, 29.51], [3.21, 13.75, 29.36], [2.1, 5.96, 30.06], [0.88, 1.05, 29.96], [2.51, 9.91, 30.44], [5.0, 12.63, 30.6], [3.82, 3.93, 30.59], [2.17, 15.13, 31.02], [0.2, 2.4, 31.92], [4.22, 10.74, 31.92], [0.31, 14.19, 32.26], [4.14, 0.4, 32.28], [4.43, 7.9, 51.94], [0.12, 5.91, 52.6], [1.29, 5.92, 50.45], [2.68, 7.9, 50.34], [4.02, 7.9, 48.32], [5.39, 5.92, 48.36], [1.3, 5.91, 46.32], [2.67, 7.9, 46.32], [4.0, 7.89, 44.29], [5.37, 5.91, 44.29], [1.3, 5.91, 42.25], [2.67, 7.9, 42.25], [4.0, 7.89, 40.22], [5.37, 5.91, 40.22], [1.3, 5.92, 38.21], [2.68, 7.89, 38.17], [3.96, 7.87, 36.07], [5.37, 5.92, 36.17], [1.67, 5.93, 34.53], [2.82, 7.86, 33.88], [4.43, 11.86, 51.94], [0.12, 9.88, 52.6], [1.29, 9.88, 50.45], [2.68, 11.86, 50.34], [4.02, 11.86, 48.32], [5.39, 9.88, 48.36], [1.3, 9.87, 46.32], [2.67, 11.86, 46.32], [4.0, 11.85, 44.29], [5.37, 9.88, 44.29], [1.3, 9.87, 42.25], [2.67, 11.86, 42.25], [4.0, 11.85, 40.22], [5.37, 9.88, 40.22], [1.31, 9.86, 38.21], [2.67, 11.84, 38.17], [4.03, 11.83, 36.15], [5.37, 9.84, 36.18], [1.6, 9.75, 34.49], [2.72, 11.79, 34.04], [4.43, 15.82, 51.94], [0.12, 13.84, 52.6], [1.29, 13.84, 50.45], [2.68, 15.82, 50.34], [4.02, 15.82, 48.32], [5.39, 13.84, 48.36], [1.3, 13.84, 46.32], [2.67, 15.82, 46.32], [4.0, 15.82, 44.29], [5.37, 13.84, 44.29], [1.3, 13.84, 42.25], [2.67, 15.82, 42.25], [4.0, 15.82, 40.22], [5.37, 13.84, 40.22], [1.31, 13.83, 38.19], [2.67, 15.83, 38.24], [4.03, 0.02, 36.26], [5.37, 13.81, 36.16], [1.34, 13.8, 34.16], [2.55, 0.02, 34.41], [4.43, 3.93, 51.94], [0.12, 1.95, 52.6], [1.29, 1.96, 50.45], [2.68, 3.94, 50.34], [4.02, 3.93, 48.32], [5.39, 1.95, 48.36], [1.3, 1.95, 46.32], [2.67, 3.93, 46.32], [4.0, 3.93, 44.29], [5.37, 1.95, 44.29], [1.3, 1.95, 42.25], [2.67, 3.93, 42.25], [4.0, 3.93, 40.22], [5.37, 1.95, 40.22], [1.29, 1.98, 38.16], [2.68, 3.95, 38.18], [3.97, 3.94, 36.1], [5.37, 2.01, 36.11], [1.27, 2.09, 33.95], [2.81, 3.98, 33.96]], "largest_force_eV_per_A": 0.012}, "notes_on_the_results": {"warnings": ["MgAs₄'s bare levels, and so the dipole, are those of its partly filled plane, and may be far from a real surface's. So may the line-up, where the crystals hardly bond.", "The joined cell has rearranged, moving an atom of Mg in MgAs₄ by 1.3 Å, and another search could end elsewhere."]}, "run_times": ["structure search with the learned potential PET-MAD and D3 (170 atoms): 382 s on 16 vCPUs (AMD EPYC).", "r²SCAN+rVV10 potentials and edges of a bulk crystal in our DFT code, 2 runs (2 to 20 atoms): 4 to 9 s each on 16 vCPUs (AMD EPYC).", "HSE06 band edges of a bulk crystal in our DFT code, 2 runs (2 to 20 atoms): 6 to 27 s each on 16 vCPUs (AMD EPYC, Intel Xeon).", "r²SCAN+rVV10 relaxation of a slab in our DFT code, 5 runs (80 to 170 atoms): 104 to 2,209 s each on 16 vCPUs (Intel Xeon).", "r²SCAN+rVV10 single point of a slab in our DFT code, 5 runs (80 to 170 atoms): 92 to 527 s each on 16 vCPUs (Intel Xeon)."]}